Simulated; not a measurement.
{"reaction": "IrH(CO)4 + HI → IrI(CO)4 + H2", "what": "Protolysis in the gas: the I of HI takes the place of H on Ir, and that leaves with its H.", "about": "One reaction of two uncharged molecules in the gas. The first is a precursor for atomic layer or chemical vapour deposition, a fragment of one or the product of its earlier exchanges, and the other a co-reactant, etchant, by-product or radical that it may meet. Such reactions run where doses overlap, and are only analogues of those on a surface. The reaction was listed by rule, so the same pair may react faster in another way, and its molecules may never have been made. Each is taken as a monomer, though some, such as BH3 and many of Al's, dimerise. Formulas show which atoms are joined, and no multiple bonds.", "method": {"program": "PySCF 2.15.1, in Gaussian basis sets with density fitting. Elements beyond Kr have scalar-relativistic core potentials, and lighter ones no relativity.", "search": "The learned potential OrbMol-v2 searched each molecule's shapes, conformers and spins. It sought the path from random guesses with the bonds half made, and by drawing the free molecules together, and followed each saddle down on both sides. Isomers of one complex are taken to interconvert freely.", "structures": "The lowest few forms of each molecule and the lowest path's saddles were relaxed in ωB97X-D3(BJ), in def2-TZVP with def2-SVP on C and H. So were that path's intermediates, and the reactants' complex and the deepest one where the potential binds them by over 34 kJ/mol, in one whole spin. That functional also gave the harmonic vibrations (by finite differences), the dipoles, the Mayer bond orders and the Hirshfeld charges, whose free atoms are spherical, spin-restricted Hartree–Fock ones.", "energies": "Single points on those structures in def2-TZVPD, with no counterpoise correction. ωB97M-V is the main method, and each molecule has the spin that is lowest in it. Open shells are unrestricted, and so is a singlet saddle, pair's complex or molecule with a partly filled d shell, where ωB97X-D3(BJ) finds that lower. Those states were tested for stability only in that functional, from which the others start. The d⁰ molecules of Cr, Ru and Os were tested too, unless a doubt says otherwise, but are taken as open shells only where all four functionals prefer that by 8 kJ/mol or more, since exact exchange favours it. Other singlet molecules are restricted and untested. r²SCAN has no exact exchange, and usually puts barriers too low. Spin–orbit coupling is left out, but for the levels of free O, OH and halogen atoms, which are from separate first-order PBE0 runs in our DFT code.", "CCSD(T)": "On restricted Hartree–Fock orbitals with a frozen core, in def2-TZVPP, plus MP2's change on going to def2-QZVPP. It isn't extrapolated to a complete basis. Transition metals' outer s and p shells, and the d shells of Ga to Br and In to I, are correlated in these valence bases with no counterpoise correction, which overbinds their saddles and complexes (by up to 26 kJ/mol, or 39%, in a few tests in MP2).", "thermal_terms": "Ideal gases at 1 bar, of rigid rotors with unscaled harmonic vibrations, each in one conformer. The entropy of modes under about 100 cm⁻¹ is damped by Grimme's formula. All the methods share these terms."}, "known_errors": ["Against measurements on small molecules, ωB97M-V missed three of our five marks. Its reaction enthalpies are off by 7 kJ/mol on average (8%) in 27 cases with no transition metal, which passed, and by 20 (24%) in 14 with one, which missed. Its 16 rates of abstraction are off threefold on average, which passed. Its 12 other rates are off twentyfold, and their changes between like cases by 106%, which missed. The worst are its only two of transition metals: Ti(NMe2)4 with NH3 is ten million times too slow, for no known reason, and Fe(CO)4 with H2, which changes spin, 20,000 times too fast. Its 20 activation energies are off by 7 kJ/mol (42%), which missed. In that order CCSD(T), which lacks that Ti case, is off by 6%, 16%, elevenfold, eightfold and 21%. Four more cases have no calculated rate. Nearly all the rates are of silanes and germanes, and none is of Mo, W, Ru, Rh or Ir, nor of an exchange between centres, a silylation, an addition to an oxo or a transfer of O.", "In 47 random cases with a rate, most of them small, a separate search from other random starts gave one over ten times higher in 1 (2%), by 300,000 times, and over ten times lower in 2.", "DFT refines only the potential's lowest saddle for a stage, unless that fails. "], "molecules": {"IrH(CO)4": {"spin": "singlet", "reacting_bonds": ["Ir–H 1.62 Å, order 0.76"], "charges_e": ["Ir -0.02"], "dipole_D": 0.79, "symmetry_number": 3}, "HI": {"spin": "singlet", "reacting_bonds": ["H–I 1.61 Å, order 0.99"], "dipole_D": 0.51, "symmetry_number": 1}, "IrI(CO)4": {"spin": "singlet", "reacting_bonds": ["Ir–I 2.68 Å, order 0.69"], "charges_e": ["Ir +0.02"], "dipole_D": 3.29, "symmetry_number": 3}, "H2": {"spin": "singlet", "reacting_bonds": ["H–H 0.76 Å, order 1.00"], "dipole_D": 0.0, "symmetry_number": 2}}, "reaction_enthalpy_at_298_K_kJ_mol": {"ωB97M-V": -24.5, "PW6B95-D3(BJ)": -31.4, "PBE0-D3(BJ)": -25.5, "r²SCAN-D4": -25.6, "CCSD(T)": -32.2, "range": "7.7 kJ/mol, 28% of their mean size", "signs": "agree"}, "of_which_zero_point_kJ_mol": -7.6, "reaction_entropy_at_298_K_J_mol_K": -29.5, "ωB97M-V_reaction_free_energy_at_1_bar_kJ_mol": {"100 °C": -13.2, "200 °C": -10.1, "300 °C": -7.1, "400 °C": -4.3}, "paths": [{"whole_spin": "singlet", "tries": 240, "path": "The lowest found, which DFT didn't confirm whole, so it has no rate. A lower one may exist.", "stages": [{"no_saddle_in_DFT": "The potential has one between the reactants' complex and the products' complex. DFT converged one from it, but its descents didn't reach those minima.", "electronic_energy_of_the_potentials_saddle_over_the_free_reactants_kJ_mol": {"ωB97M-V": 135.2, "PW6B95-D3(BJ)": 126.0, "PBE0-D3(BJ)": 126.6, "r²SCAN-D4": 127.5, "range": "9.2 kJ/mol, 7% of their mean size", "signs": "agree"}}]}], "run_times": ["search over shapes, conformers and spins, with the learned potential OrbMol-v2, 4 runs (2 to 10 atoms): 7 to 47 s each on 4 vCPUs (AMD EPYC, Intel Xeon).", "ωB97X-D3(BJ) relaxations and vibrations, and single points in four functionals, in PySCF, 2 runs (10 atoms): 663 to 2,237 s each on 8 vCPUs (AMD EPYC, Intel Xeon).", "ωB97X-D3(BJ) relaxations and vibrations, and single points in four functionals, in PySCF, 2 runs (2 atoms): 8 to 11 s each on 4 vCPUs (AMD EPYC).", "search for a reaction's path, with the learned potential OrbMol-v2, 2 runs (12 atoms): 351 to 593 s each on 16 vCPUs (AMD EPYC).", "ωB97X-D3(BJ) saddle search and vibrations, and single points in four functionals, in PySCF (12 atoms): 6,769 s on 8 vCPUs (Intel Xeon).", "CCSD(T) in a triple-zeta basis, and MP2 in that and a quadruple-zeta one, in PySCF (10 atoms): 3,558 s on 16 vCPUs (AMD EPYC).", "CCSD(T) in a triple-zeta basis, and MP2 in that and a quadruple-zeta one, in PySCF, 2 runs (2 atoms): 4 to 5 s each on 4 vCPUs (AMD EPYC).", "CCSD(T) in a triple-zeta basis, and MP2 in that and a quadruple-zeta one, in PySCF (10 atoms): 2,442 s on 32 vCPUs (AMD EPYC)."]}